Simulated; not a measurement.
{"property": "structure and energy of a dislocation's core", "host": "Ge", "host_structure": "diamond-cubic", "dislocation": "Frank partial of vacancy type", "burgers_vector": "1/3⟨111⟩, 3.28 Å long", "line": "⟨110⟩", "fault_plane": "{111}", "form": "a bonding that a classical potential proposed, split or spread over 7 Å", "series": "The Frank partial of vacancy type by host and by form, and the dislocations of Ge.", "cell": "A periodic cell of 308 atoms, 8.0 Å long along the line, has two straight dislocations of opposite sign, joined by a ribbon of intrinsic stacking fault. Each lies 16 Å from the nearest other, and the cell was strained to cancel its mean stress, except along the line.", "method": "Plane-wave PAW DFT, at 0 K, with no vibrations or spin–orbit coupling. Every run has a cutoff of 330 eV (the middle of its fade, and below the program's default for many elements), with the DFT code's larger frozen core for Ge, and Gaussian smearing of 0.01 eV. r²SCAN relaxed the structures, at its own lattice. The values in HSE06 and a dielectric-dependent r²SCAN hybrid (5.6% exact exchange, which is 1/ε∞ in r²SCAN) are single points on those. Each supercell's energy follows the DFT code's search for lower electronic states, magnetic ones included. Forces are under 0.005 eV/Å on a 1×1×2 k-mesh that is shifted by a quarter step. The final energies and bands are on Γ-centred meshes, of 1×1×6 in r²SCAN, and 1×1×4 in HSE06 and the dielectric-dependent r²SCAN hybrid.", "search": "Classical potentials, fitted to other crystals of this sort or to this one, relaxed 7346 starts from elasticity, some after heating. DFT relaxed 3 of their low or well-known forms. The learned potential PET-MAD then relaxed 320 random leaps from the lowest, and DFT relaxed 1 of its other forms. Only neutral cells of this period were tried.", "definition": "Energies are for each Å of one dislocation, as the mean of the two. The excess is over the same atoms in the perfect crystal, and depends on this cell. The core's energy is that less the array's anisotropic elastic energy and the fault's, such that a lone dipole of width d along x has 2 E_core + 2 K ln(d/b) + γd. So it depends on the choice of b as the core's radius. The excess volume is the cell's over the crystal's for the same atoms, at the crystal's length along the line. Forms are compared by the core's energy, with r²SCAN's elastic and fault energies in every method.", "known_errors": "This kind of calculation missed its check against measurements. Only 4 of 11 HSE06 level depths were within a factor of 1.5 (median error 61%), and those of partials in CdTe, ZnSe and GaN, which charge each other in these cells, were 680–850% too deep. r²SCAN matched 9 of 11 imaged forms, no better than guessing, missing AlN's edge and GaN's mixed core. Two spacings in CdTe were 1% and 11% too wide. Energies and bond lengths are unchecked. For the lowest forms of 12 partials and Lomer dislocations, a cell with 1.8 times the atoms changed the core's energy by 0.005 eV/Å (2%) on average, and the array's HSE06 gap by 0.05 eV (5%). Split and metallic cores can change several times as much. In 19 random cases, twice as many leaps from another seed found a lower form twice, by up to 0.015 eV/Å (4%), and once missed the first search's, by 0.07 eV/Å (12%). In 58 tests of r²SCAN, PBEsol and RPBE on small cells, these settings gave forces within 0.5% of those at 600 eV with the default cores.", "doubts": ["Some of these results are doubtful; see the notes after them."], "excess_energy_eV_per_ang": {"r²SCAN": 0.86, "HSE06": 0.875, "dielectric-dependent r²SCAN hybrid": 0.891}, "agreement": "They span 0.031 eV/Å, or 4% of their mean size.", "in_r²SCAN": {"core_energy_eV_per_ang": 0.617, "elastic_energy_eV_per_ang": 0.19, "prefactor_K_eV_per_ang": 0.376, "fault_energy_mJ_per_m2": 76, "excess_volume_ang3_per_ang": 4.0, "crystal": {"lattice_ang": {"a": 5.678}, "stiffness_GPa": {"C11": 126, "C12": 44, "C44": 67}}}, "forms": {"energy_over_r²SCAN's_lowest_form_eV_per_ang": {"a bonding that a classical potential proposed, split or spread over 7 Å": {"r²SCAN": 0.0, "HSE06": 0.0, "dielectric-dependent r²SCAN hybrid": 0.0}, "5/7 ring, with every atom fourfold (rings as seen along the line)": {"r²SCAN": 0.057, "HSE06": 0.055, "dielectric-dependent r²SCAN hybrid": 0.053}}, "agreement": "No method puts another form more than 0.005 eV/Å below r²SCAN's lowest.", "caution": "Some of these results are doubtful; see the notes after them.", "notes_on_the_results": {"caution": ["The forms' two cores ended from 22 to 25 Å apart along x. The elastic term makes up for that only roughly: one 60° core of Si differed by 0.06 eV/Å (18%) between 17 and 21 Å."]}}, "Kohn_Sham_levels": {"about": "In eV above the perfect crystal's valence edge, as the potential at the atoms farthest from the cores places it, and at the mesh's k-points. Each lowest_empty_level includes any fall that r²SCAN finds on a mesh with 3×3 points across the line, which catches valleys away from Γ. They include the shifts from the array's strain and its fault. Where has_gap is false, bands overlap or are partly filled. bands has up to four filled and four empty ones that reach into the gap (in a magnetic cell each is one spin's), each as its lowest and highest level, its filling, and at its end nearest mid-gap its shares within 2.3 bonds of each core (where an even spread gives 0.12).", "r²SCAN": {"crystal's_gap": 0.34, "highest_filled_level": -0.01, "lowest_empty_level": -0.03, "has_gap": false}, "HSE06": {"crystal's_gap": 0.77, "highest_filled_level": 0.02, "lowest_empty_level": 0.12, "has_gap": true, "bands": [[0.13, 0.76, 0.0, 0.38, 0.38], [0.17, 0.76, 0.0, 0.38, 0.38], [0.62, 1.05, 0.0, 0.17, 0.17], [0.64, 1.07, 0.0, 0.2, 0.2]]}, "dielectric-dependent r²SCAN hybrid": {"crystal's_gap": 0.59, "highest_filled_level": -0.01, "lowest_empty_level": 0.1, "has_gap": true}}, "structure_in_r²SCAN": {"about": "z is along the line, and y normal to {111}. The atoms nearest to a core are given as element, x, y and z in Å from its middle, and Löwdin charge in e (less the cell's mean). Atoms count as bonded within 1.2 times the crystal's bond.", "cell_ang": [[21.44, -21.24, -2.01], [20.26, 21.24, 2.01], [0.0, 0.0, 8.03]], "one of the two cores": {"period_ang": 8.03, "in_8.03_ang_of_line": {"rings_of_3_4_5_or_7_atoms": {"4": 2, "5": 7, "7": 6}, "atoms_without_their_four_usual_neighbours": {"Ge bonded to 5 Ge": 2}}, "shortest_and_longest_bonds_ang": {"Ge–Ge": [2.38, 2.67]}, "least_and_greatest_bond_angle_deg": [75, 156], "least_and_greatest_Voronoi_volume_percent_over_the_crystal's": [-7.2, 18.4], "atoms": ["Ge -0.53 -0.58 0.00 -0.04", "Ge -0.53 -0.59 4.02 -0.05", "Ge -1.27 1.01 6.02 0.01", "Ge -1.27 1.01 2.01 0.01", "Ge 0.93 -1.34 2.01 0.04", "Ge 0.93 -1.34 6.02 0.04", "Ge 3.18 -0.05 6.01 -0.01", "Ge 3.18 -0.05 2.02 -0.01", "Ge -2.48 -2.18 0.00 -0.02", "Ge -2.48 -2.19 4.02 -0.02", "Ge -0.99 3.43 2.07 0.00", "Ge -0.99 3.43 5.96 0.00", "Ge -3.67 0.73 6.02 -0.02", "Ge -3.68 0.73 2.01 -0.02", "Ge 0.96 -3.91 2.01 -0.01", "Ge 0.96 -3.91 6.02 -0.01", "Ge -3.74 -1.66 6.02 -0.01", "Ge -3.75 -1.66 2.01 -0.01", "Ge 1.32 3.98 2.72 -0.01", "Ge 1.32 3.98 5.31 -0.01", "Ge 3.33 2.58 5.97 0.00", "Ge 3.33 2.58 2.06 0.00", "Ge 4.40 -0.86 8.03 0.01", "Ge 4.41 -0.88 4.02 0.01"]}}, "notes_on_the_results": {"doubts": ["In r²SCAN this cell has little or no gap, so its energy and structure may depend on the few k-points along the line, and a hybrid's gap or moments there can be false.", "A core is split or spread over 7 Å, so its parts lie nearer to the other dislocation than its middle does, and its energy depends on this cell more than a compact one's.", "The DFT code warned of gap_may_close in HSE06 and the dielectric-dependent r²SCAN hybrid."]}, "run_times": ["r²SCAN relaxations of a clean dipole's atoms and cell, in the DFT code, 3 runs (308 to 312 atoms): 432 to 519 s each on 16 vCPUs (AMD EPYC).", "r²SCAN band edges of a clean dipole, in the DFT code, 2 runs (308 atoms): 37 to 53 s each on 16 vCPUs (AMD EPYC).", "r²SCAN band edges of a clean dipole, in the DFT code (308 atoms): 21 s on one H200.", "r²SCAN single point of a clean dipole, with a search for lower electronic states, in the DFT code (308 atoms): 459 s on 16 vCPUs (AMD EPYC).", "HSE06 single point of a clean dipole, with a search for lower electronic states, in the DFT code (308 atoms): 112 s on one H200.", "dielectric-dependent r²SCAN hybrid single point of a clean dipole, with a search for lower electronic states, in the DFT code (308 atoms): 144 s on one H200.", "r²SCAN relaxations of the stacking fault alone, in the DFT code (12 atoms): 44 s on 8 vCPUs (AMD EPYC).", "a search for other forms of the cores, with the learned potential PET-MAD, 2 runs (308 to 312 atoms): 465 to 675 s each on 16 vCPUs (AMD EPYC, Intel Xeon).", "r²SCAN single point of the perfect supercell, with a search for lower electronic states, in the DFT code (336 atoms): 19 s on one H200.", "HSE06 single point of the perfect supercell, with a search for lower electronic states, in the DFT code (336 atoms): 25 s on one H200.", "dielectric-dependent r²SCAN hybrid single point of the perfect supercell, with a search for lower electronic states, in the DFT code (336 atoms): 34 s on one H200."]}